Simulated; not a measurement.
{"reaction": "Ni(acac)2 + AlCl3 → Ni(acac)Cl + Al(acac)Cl2", "what": "Exchange of ligands in the gas: acac on Ni changes places with Cl on the Al of AlCl3.", "abbreviations": {"acac": "acetylacetonate, C5H7O2"}, "about": "One reaction of two uncharged molecules in the gas. The first is a precursor for atomic layer or chemical vapour deposition, a fragment of one or the product of its earlier exchanges, and the other a co-reactant, etchant, by-product or radical that it may meet. Such reactions run where doses overlap, and are only analogues of those on a surface. The reaction was listed by rule, so the same pair may react faster in another way, and its molecules may never have been made. Each is taken as a monomer, though some, such as BH3 and many of Al's, dimerise. Formulas show which atoms are joined, and no multiple bonds.", "method": {"program": "PySCF 2.15.1, in Gaussian basis sets with density fitting. Elements beyond Kr have scalar-relativistic core potentials, and lighter ones no relativity.", "search": "The learned potential OrbMol-v2 searched each molecule's shapes, conformers and spins. It sought the path from random guesses with the bonds half made, and by drawing the free molecules together, and followed each saddle down on both sides. Isomers of one complex are taken to interconvert freely.", "structures": "The lowest few forms of each molecule and the lowest path's saddles were relaxed in ωB97X-D3(BJ), in def2-TZVP with def2-SVP on C and H. So were that path's intermediates, and the reactants' complex and the deepest one where the potential binds them by over 34 kJ/mol, in one whole spin. That functional also gave the harmonic vibrations (by finite differences), the dipoles, the Mayer bond orders and the Hirshfeld charges, whose free atoms are spherical, spin-restricted Hartree–Fock ones.", "energies": "Single points on those structures in def2-TZVPD, with no counterpoise correction. ωB97M-V is the main method, and each molecule has the spin that is lowest in it. Open shells are unrestricted, and so is a singlet saddle, pair's complex or molecule with a partly filled d shell, where ωB97X-D3(BJ) finds that lower. Those states were tested for stability only in that functional, from which the others start. The d⁰ molecules of Cr, Ru and Os were tested too, unless a doubt says otherwise, but are taken as open shells only where all four functionals prefer that by 8 kJ/mol or more, since exact exchange favours it. Other singlet molecules are restricted and untested. r²SCAN has no exact exchange, and usually puts barriers too low. Spin–orbit coupling is left out, but for the levels of free O, OH and halogen atoms, which are from separate first-order PBE0 runs in our DFT code.", "thermal_terms": "Ideal gases at 1 bar, of rigid rotors with unscaled harmonic vibrations, each in one conformer. The entropy of modes under about 100 cm⁻¹ is damped by Grimme's formula. All the methods share these terms.", "rates": "Transition-state theory from the free reactants over each saddle, with Eckart's tunnelling. That is in series with their meeting, as hard spheres 5 Å across, and with the products' parting, by detailed balance with such a meeting (or for a single product, with its falling apart at kT/h). They're forward rates, in the limit of high pressure, with any complex in a steady state. An error of 10 kJ/mol changes one eightfold at 300 °C. The shared entropies' error can be tenfold too, and isn't in the spread."}, "known_errors": ["Against measurements on small molecules, ωB97M-V missed three of our five marks. Its reaction enthalpies are off by 7 kJ/mol on average (8%) in 27 cases with no transition metal, which passed, and by 20 (24%) in 14 with one, which missed. Its 16 rates of abstraction are off threefold on average, which passed. Its 12 other rates are off twentyfold, and their changes between like cases by 106%, which missed. The worst are its only two of transition metals: Ti(NMe2)4 with NH3 is ten million times too slow, for no known reason, and Fe(CO)4 with H2, which changes spin, 20,000 times too fast. Its 20 activation energies are off by 7 kJ/mol (42%), which missed. In that order CCSD(T), which lacks that Ti case, is off by 6%, 16%, elevenfold, eightfold and 21%. Four more cases have no calculated rate. Nearly all the rates are of silanes and germanes, and none is of Mo, W, Ru, Rh or Ir, nor of an exchange between centres, a silylation, an addition to an oxo or a transfer of O.", "In 47 random cases with a rate, most of them small, a separate search from other random starts gave one over ten times higher in 1 (2%), by 300,000 times, and over ten times lower in 2.", "DFT refines only the potential's lowest saddle for a stage, unless that fails. "], "molecules": {"Ni(acac)2": {"spin": "triplet", "other_spins_over_it_kJ_mol": {"singlet": {"ωB97M-V": 2.5, "PW6B95-D3(BJ)": -3.7, "PBE0-D3(BJ)": 3.9, "r²SCAN-D4": -16.6}}, "reacting_bonds": ["Ni–O 1.93 Å, order 0.53; summed over that group's 2 donor atoms, 1.03"], "charges_e": ["Ni +0.42"], "dipole_D": 0.79, "symmetry_number": 2}, "AlCl3": {"spin": "singlet", "reacting_bonds": ["Al–Cl 2.07 Å, order 1.27"], "charges_e": ["Al +0.54"], "dipole_D": 0.0, "symmetry_number": 6}, "Ni(acac)Cl": {"spin": "triplet", "other_spins_over_it_kJ_mol": {"singlet, as one determinant that mixes spins (⟨S²⟩ is 0.71 in ωB97M-V), so the pure spin's gap can be twice this": {"ωB97M-V": 40.6, "PW6B95-D3(BJ)": 33.9, "PBE0-D3(BJ)": 38.5, "r²SCAN-D4": 34.6}}, "reacting_bonds": ["Ni–Cl 2.12 Å, order 1.01"], "charges_e": ["Ni +0.41"], "dipole_D": 6.18, "symmetry_number": 1}, "Al(acac)Cl2": {"spin": "singlet", "reacting_bonds": ["Al–O 1.80 Å, order 0.78; summed over that group's 2 donor atoms, 1.56"], "charges_e": ["Al +0.47"], "dipole_D": 7.4, "symmetry_number": 2}}, "reaction_enthalpy_at_298_K_kJ_mol": {"ωB97M-V": -108.7, "PW6B95-D3(BJ)": -111.0, "PBE0-D3(BJ)": -108.9, "r²SCAN-D4": -108.1, "range": "2.9 kJ/mol, 3% of their mean size", "signs": "agree"}, "of_which_zero_point_kJ_mol": 2.3, "reaction_entropy_at_298_K_J_mol_K": 6.1, "ωB97M-V_reaction_free_energy_at_1_bar_kJ_mol": {"100 °C": -110.9, "200 °C": -111.3, "300 °C": -111.7, "400 °C": -112.1}, "paths": [{"whole_spin": "triplet", "tries": 88, "path": "The lowest found. A lower one may exist.", "stages": [{"no_barrier": "On the potential the free reactants can fall together into the products' complex with no barrier. ωB97X-D3(BJ) single points at 25 places on that approach, from -64 to -192 kJ/mol over those molecules in their lowest spins, show none over 4 kJ/mol, though one between two of them wouldn't show, and that functional and basis tend to bind more than ωB97M-V does."}], "lowest_complexes_found": [{"what": "the products' complex", "enthalpy_over_the_free_reactants_at_298_K_kJ_mol": {"ωB97M-V": -198.7, "PW6B95-D3(BJ)": -197.4, "PBE0-D3(BJ)": -191.7, "r²SCAN-D4": -190.6, "range": "8.1 kJ/mol, 4% of their mean size", "signs": "agree"}, "entropy_at_298_K_J_mol_K": -198.2, "parting": ["Ni–O 3.50 Å, order 0.00", "Al–Cl 4.16 Å, order 0.00"], "forming": ["Ni–Cl 2.19 Å, order 0.84", "Al–O 1.81 Å, order 0.80; summed over that group's 2 donor atoms, 1.53"], "other_bonds_between_the_two": ["Ni–Cl 2.32 Å, order 0.54", "O–Al 1.97 Å, order 0.46"], "charge_on_the_first_reactants_atoms_e": 0.3, "spin_on_them": 1.84}, {"what": "the reactants' complex", "enthalpy_over_the_free_reactants_at_298_K_kJ_mol": {"ωB97M-V": -172.6, "PW6B95-D3(BJ)": -170.7, "PBE0-D3(BJ)": -162.6, "r²SCAN-D4": -169.2, "range": "10.0 kJ/mol, 6% of their mean size", "signs": "agree"}, "entropy_at_298_K_J_mol_K": -183.3, "parting": ["Ni–O 1.99 Å, order 0.42; summed over that group's 2 donor atoms, 0.65", "Al–Cl 2.15 Å, order 1.01"], "forming": ["Ni–Cl 2.67 Å, order 0.24", "Al–O 1.80 Å, order 0.71"], "other_bonds_between_the_two": ["Ni–Cl 2.70 Å, order 0.22"], "charge_on_the_first_reactants_atoms_e": 0.14, "spin_on_them": 1.94}]}], "rates": {"no_saddle": "The methods enter only by the reaction's free energy, so their agreement says nothing of the rate's error.", "°C": [100, 200, 300, 400], "log10_rate_constant_cm3_per_molecule_and_s": {"hard spheres": [-9.6, -9.6, -9.5, -9.5]}, "ωB97M-V_log10_chance_per_collision": [0.0, 0.0, 0.0, 0.0], "ωB97M-V_limited_at_300_°C_by": "the reactants' meeting, so this is only a ceiling, and the need to line up can make the real rate far lower"}, "doubts": ["Some of these results are doubtful; see the notes after them."], "notes_on_the_results": {"doubts": ["Ni(acac)2 is lower as a singlet in PW6B95-D3(BJ) (4 kJ/mol) and r²SCAN-D4 (17 kJ/mol), but every method's values are for the triplet."]}, "run_times": ["search over shapes, conformers and spins, with the learned potential OrbMol-v2 (29 atoms): 203 s on 16 vCPUs (AMD EPYC).", "ωB97X-D3(BJ) relaxations and vibrations, and single points in four functionals, in PySCF (29 atoms): 9,470 s on 16 vCPUs (AMD EPYC).", "search over shapes, conformers and spins, with the learned potential OrbMol-v2, 3 runs (4 to 17 atoms): 13 to 80 s each on 4 vCPUs (AMD EPYC, Intel Xeon).", "ωB97X-D3(BJ) relaxations and vibrations, and single points in four functionals, in PySCF (4 atoms): 68 s on 4 vCPUs (AMD EPYC).", "ωB97X-D3(BJ) relaxations and vibrations, and single points in four functionals, in PySCF, 2 runs (16 to 17 atoms): 1,246 to 6,418 s each on 8 vCPUs (AMD EPYC).", "search for a reaction's path, with the learned potential OrbMol-v2 (33 atoms): 655 s on 16 vCPUs (Intel Xeon).", "ωB97X-D3(BJ) single points along a path, in PySCF (33 atoms): 16,354 s on 32 vCPUs (AMD EPYC).", "ωB97X-D3(BJ) relaxation of a complex, its vibrations, and single points in four functionals, in PySCF, 2 runs (33 atoms): 21,645 to 21,654 s each on 32 vCPUs (Intel Xeon)."]}